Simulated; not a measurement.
{"formula": "BaGdO3", "space_group": "Imma", "property": "magnetic ground state among collinear orders", "method": {"name": "r²SCAN", "program": "dft", "known_error": "On compounds whose moments are Gd's in our tests, it told rightly whether a magnet has a net moment or is an antiferromagnet in 74 of 88, and gave a net moment to 14 of the 68 antiferromagnets. Its competing phases and elements may have used one too. Put on one zero, their energies agreed within 0.13 meV per atom in nine of ten, but about one magnetic run in fifty ended in another state."}, "notes": ["The moments are spins alone, and a site's is that within a sphere whose radius is about 0.4 of its atom's shortest bond.", "A label such as O1 counts that element's sites, in the structure's order.", "The polarisation is averaged over about 0.1 eV.", "Without a U, r²SCAN can turn an insulating oxide or halide with moments into a metal.", "r²SCAN can choose the wrong magnetic order in a metal."], "caution": "Some of these results are doubtful; see the notes after them.", "values": {"magnetic_order": "ferromagnetic", "kind_of_order_is_decided_in_this_method": true, "net_moment_μB_per_formula_unit": 6.0, "magnetisation_T": 0.84, "site_moments_μB": {"Gd": 6.64, "O1": -0.29, "O2": -0.27}, "spin_polarisation_at_fermi_level_percent": 100, "whole_band_gap_of_the_insulating_spin_eV": 5.02, "list_of_orders": [{"order": "parallel spins", "energy_meV_per_magnetic_atom": 0}, {"order": "spins opposed in none of the Gd–Gd pairs at 4.36 Å and 1/4 at 4.38 Å", "energy_meV_per_magnetic_atom": 54}, {"order": "spins opposed in none of the Gd–Gd pairs at 4.36 Å and half at 4.38 Å", "energy_meV_per_magnetic_atom": 80}, {"order": "spins opposed in all of the Gd–Gd pairs at 4.36 Å and none at 4.38 Å", "energy_meV_per_magnetic_atom": 94}, {"order": "spins opposed in all of the Gd–Gd pairs at 4.36 Å and all at 4.38 Å", "energy_meV_per_magnetic_atom": 204}]}, "structure": {"cell": {"a": 6.159, "b": 8.713, "c": 6.236}, "sites": [["Ba", "4e", 0, 0.25, 0.4918], ["Gd", "4a", 0, 0, 0], ["O", "4e", 0, 0.25, 0.9237], ["O", "8g", 0.25, 0.0431, 0.25]], "relaxed_in": "r²SCAN", "starting_structure": "a guess, made by putting other elements into another crystal's structure, and relaxing or resizing it with learned potentials"}, "ground_state": {"method": "r²SCAN", "program": "dft", "energy_above_hull_meV_per_atom": 121}, "notes_on_the_results": {"notes": ["By their coarse meshes of k-points, the list's energies can be several meV off.", "The pairs that O bridges at over 140° are Gd–O–Gd at 4.36 Å (155°) and 4.38 Å (161°).", "This is the lowest state found from ten collinear starts. The list's distances and energies, per Gd, are from rougher runs with fewer k-points, on the structure relaxed from parallel spins. With the two compared states relaxed and with the full k-points, the best other state of short period lies 64 meV per Gd higher. An order that turns over less often, as with two layers up and two down, lies closer to parallel spins, at +54 meV per Gd in the rougher runs, but isn't counted as the best other state. The list leaves out further states, from +170 up.", "It is a half-metal, with its gap in the minority spin."]}}